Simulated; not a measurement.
{"property": "how strain changes a point defect's energies", "host": "4H-SiC", "formula": "SiC", "defect": "Be on a site of Si paired with P on a site of Si", "symbol": "Be_Si–P_Si", "method": "Plane-wave PAW DFT, in a supercell of 400 sites with one k-point at Γ, Gaussian smearing of 0.01 eV and no symmetry, at 0 K and without vibrations, dispersion or spin–orbit coupling. Each charge starts from its own lowest site, structure and spin, which a search of many sites, rebonded shapes and random moves had found in r²SCAN and HSE06, without strain and with an older build. HSE06 relaxed the atoms to 0.005 eV/Å without strain, and to 0.01 at each strain of the series. DD-r²SCAN and r²SCAN each moved the atoms again, without strain. Each method has its own lattice and elastic constants, and its cutoff's middle is 390 eV in HSE06, 450 eV in DD-r²SCAN and 450 eV in r²SCAN. DD-r²SCAN is a dielectric-dependent global hybrid on r²SCAN, whose 15.1% of exact exchange is the inverse of r²SCAN's optical permittivity. G₀W₀ gives only the slope of the host's gap, on r²SCAN's orbitals and lattice and among 6×6×2 k-points. Each relaxed cell was searched for lower electronic states, with an open shell's net spin held. A strained one starts from the unstrained structure and magnetic order, so another form may come lower under strain. Dipoles come from the stress less the perfect supercell's, averaged over the defect's own symmetry. Charged formation energies have Kumagai and Oba's correction, with r²SCAN's static permittivity and its slope in the strain. Their dipoles take the band edge's own slope, in place of the program's estimated offset.", "known_error": "Against measurements, and as a share of their mean size, HSE06 missed the volumes of 12 dopants in Si, Ge, GaAs and diamond by 20% on average, the pressure shifts of 16 levels in Si, Ge, GaAs and InP by 19%, and the traceless dipoles of 6 defects in Si and diamond by 26%, with every clear sign right. Most of those levels' shifts are largely the band's own. No other host was checked, and so no oxide or nitride.", "definitions": "Strain and stress are positive in tension. The conventional cell's a lies along x and its b in the plane of x and y, and tensors are listed as xx, yy, zz, yz, xz and xy. The elastic dipole is minus the formation energy's slope in the strain, with the atoms' chemical potentials fixed. The relaxation volume is that energy's slope in the pressure, where 1 Å³ is 6.24 meV/GPa. It's the crystal's change of volume at a fixed number of sites. An atom's listed neighbours are only its nearest, and may leave out bonds that are over about a tenth longer. A charged defect's values depend on where its electrons go, and have the Fermi level tied to the valence band's top unless they name the conduction band. Where a strain splits either edge, dipoles and slopes take its mean, while the series takes the highest valence state and the lowest conduction one. Under biaxial strain the crystal is a film on the named plane with a free face, and under uniaxial stress a bar along the named direction with free sides, both by linear elasticity. Slopes are for the printed orientation under each equivalent plane or direction. The series takes at each sign the one that lowers the energy most, as if the defect could turn. Each charge is oriented and turned by itself, so the difference of two charges' printed slopes needn't be a level's. The values hold only for the printed form and its copies under the host's symmetry. Any form on an unlike site or along an unlike bond (basal instead of along c, or the reverse) wasn't strained, though it can lie close in energy and have slopes of the other sign.", "notes": [], "host_crystal": {"space_group": "P6_3mc", "a_b_c_Å": {"HSE06": [3.073, 3.073, 10.056], "DD-r²SCAN": [3.069, 3.069, 10.048], "r²SCAN": [3.078, 3.078, 10.077]}, "volume_per_atom_Å3": {"HSE06": 10.28, "DD-r²SCAN": 10.25, "r²SCAN": 10.33}, "bulk_modulus_GPa": {"HSE06": 233, "DD-r²SCAN": 235, "r²SCAN": 227}, "elastic_constants_in_HSE06_GPa": {"C11": 528, "C12": 115, "C13": 58, "C33": 577, "C44": 171, "C66": 207}, "band_gap_eV": {"HSE06": 3.15, "DD-r²SCAN": 3.51, "r²SCAN": 2.61}, "gap_under_pressure_meV_per_GPa": {"HSE06": 2.4, "DD-r²SCAN": 3.0, "r²SCAN": 2.2, "G₀W₀": 4.4}, "dipole_to_add_per_unit_charge_for_the_conduction_band_in_HSE06_eV": [-2.6, -2.6, 6.7, 0.0, 0.0, 0.0]}, "states": [{"charge": 0, "net_spin_μB": 1, "structure_in_HSE06": {"point_group_within_0.04_Å": "1", "in_words": "One Be has 3 C at 1.80 to 1.86 Å, and lies 0.23 Å from a site of Si, which in the perfect crystal has 4 neighbours at a mean 1.89 Å. One P has 4 C at 1.77 to 1.83 Å, and lies on a site of Si, which in the perfect crystal has 4 neighbours at a mean 1.88 Å. The largest moments, in μB, are 0.45 on C.", "nearest_atoms_Å": ["Be -0.75 0.33 -1.22", "P 0.75 -0.33 1.22", "C -0.70 0.51 0.64", "C 0.77 -0.33 -1.93", "C -2.30 -0.33 -1.91", "C 0.77 -2.05 0.62", "C 2.25 0.51 0.63", "C 0.78 -0.34 3.05", "C -0.77 2.46 -1.97"]}, "Bader_charges_and_volumes_in_HSE06": "Be +1.65 e and 2.0 Å³; P +2.59 e and 6.2 Å³; the perfect host's C -2.87 e and 16.3 Å³; the perfect host's Si +2.87 e and 4.3 Å³", "elastic_dipole_eV": {"HSE06": [-3.7, -6.3, -3.1, -0.3, 0.3, -0.1], "DD-r²SCAN": [-3.5, -5.6, -2.9, -0.4, 0.3, -0.1], "r²SCAN": [-3.4, -6.9, -2.8, -0.3, 0.3, -0.2]}, "relaxation_volume_Å3": {"HSE06": -3.0, "DD-r²SCAN": -2.7, "r²SCAN": -3.1}, "slopes_of_the_formation_energy": {"meV_per_%_of_biaxial_strain": {"(0 0 1)": {"HSE06": 93, "DD-r²SCAN": 86, "r²SCAN": 98}}, "meV_per_%_of_strain_under_uniaxial_stress": {"[1 0 0]": {"HSE06": 21, "DD-r²SCAN": 21, "r²SCAN": 18}, "[1 1 0]": {"HSE06": 46, "DD-r²SCAN": 42, "r²SCAN": 52}, "[0 1 0]": {"HSE06": 43, "DD-r²SCAN": 40, "r²SCAN": 47}}}}, {"charge": -1, "net_spin_μB": 0, "structure_in_HSE06": {"point_group_within_0.1_Å": "m", "in_words": "One Be has 4 C at 1.87 to 1.97 Å, and lies on a site of Si, which in the perfect crystal has 4 neighbours at a mean 1.89 Å. One P has 4 C at 1.75 to 1.84 Å, and lies on a site of Si, which in the perfect crystal has 4 neighbours at a mean 1.88 Å.", "nearest_atoms_Å": ["Be -0.75 0.43 -1.26", "P 0.75 -0.43 1.26", "C -0.69 0.40 0.70", "C 0.78 -2.15 0.68", "C 2.26 0.40 0.68", "C 0.79 -0.46 3.10", "C 0.78 -0.45 -1.88", "C -2.30 -0.46 -1.86", "C -0.76 2.22 -1.86"]}, "Bader_charges_and_volumes_in_HSE06": "Be +1.66 e and 1.9 Å³; P +2.60 e and 6.1 Å³", "elastic_dipole_eV": {"HSE06": [-7.0, -6.7, -2.4, -0.2, 0.3, 0.3], "DD-r²SCAN": [-6.8, -6.5, -2.0, -0.2, 0.3, 0.3], "r²SCAN": [-6.8, -6.5, -2.0, -0.2, 0.3, 0.3]}, "relaxation_volume_Å3": {"HSE06": -3.7, "DD-r²SCAN": -3.4, "r²SCAN": -3.6}, "relaxation_volume_with_the_Fermi_level_at_the_conduction_band_Å3": {"HSE06": -4.0, "DD-r²SCAN": -3.9, "r²SCAN": -3.9}, "slopes_of_the_formation_energy": {"meV_per_%_of_biaxial_strain": {"(0 0 1)": {"HSE06": 131, "DD-r²SCAN": 129, "r²SCAN": 129}}, "meV_per_%_of_strain_under_uniaxial_stress": {"[1 0 0], [0 1 0]": {"HSE06": 54, "DD-r²SCAN": 53, "r²SCAN": 53}, "[1 1 0]": {"HSE06": 48, "DD-r²SCAN": 48, "r²SCAN": 48}}}}], "levels": [{"transition": "(0/-1)", "above_the_valence_band_eV": {"HSE06": 0.78, "DD-r²SCAN": 0.96, "r²SCAN": 0.49}, "growth_of_its_distance_from_the_valence_band_meV_per_GPa": {"HSE06": -4, "DD-r²SCAN": -5, "r²SCAN": -3}, "growth_of_its_distance_from_the_conduction_band_meV_per_GPa": {"HSE06": 7, "DD-r²SCAN": 8, "r²SCAN": 5}}], "agreement_of_the_methods": "Each of the defect's volumes and slopes has 3 methods. Of the 12 that aren't close to zero, they agree on every sign, and their range is a median 12% of the largest size. They agree on the order of the charges' volumes.", "series_in_HSE06": {"hydrostatic_pressure": {"volume_change_%": [-1.5, 0.0, 1.5], "pressure_GPa": [3.6, 0.0, -3.38], "band_gap_eV": [3.154, 3.146, 3.137], "charge_0": {"change_in_formation_energy_meV": [-69, 0, 61], "mean_distance_from_Be_to_its_3_nearest_C_Å": [1.818, 1.828, 1.837], "mean_distance_from_P_to_its_4_nearest_C_Å": [1.802, 1.811, 1.819]}, "charge_-1": {"change_in_formation_energy_meV": [-84, 0, 77], "mean_distance_from_Be_to_its_4_nearest_C_Å": [1.887, 1.901, 1.915], "mean_distance_from_P_to_its_4_nearest_C_Å": [1.801, 1.81, 1.819]}, "(0/-1)_above_the_valence_band_eV": [0.764, 0.778, 0.794]}, "biaxial_strain_on_(0 0 1)": {"strain_%": [-2.0, -1.0, 0.0, 1.0, 2.0], "stress_GPa": [-13.71, -6.58, 0.0, 6.06, 11.62], "volume_change_per_unit_strain": 1.8, "band_gap_eV": [2.986, 3.073, 3.146, 3.145, 3.042], "rise_of_the_valence_top_beyond_its_mean_slope_meV": [14, 3, 0, 62, 158], "charge_0": {"change_in_formation_energy_meV": [-245, -108, 0, 79, 132], "mean_distance_from_Be_to_its_3_nearest_C_Å": [1.815, 1.821, 1.828, 1.834, 1.84], "mean_distance_from_P_to_its_4_nearest_C_Å": [1.79, 1.8, 1.811, 1.821, 1.832]}, "charge_-1": {"change_in_formation_energy_meV": [-308, -143, 0, 62, 75], "mean_distance_from_Be_to_its_4_nearest_C_Å": [1.869, 1.885, 1.901, 1.917, 1.933], "mean_distance_from_P_to_its_4_nearest_C_Å": [1.789, 1.799, 1.81, 1.82, 1.831]}, "(0/-1)_above_the_valence_band_eV": [0.715, 0.743, 0.778, 0.761, 0.722]}, "uniaxial_stress_along_[1 0 0]_unless_another_is_named": {"strain_%": [-1.0, 0.0, 1.0], "stress_GPa": [-5.12, 0.0, 4.87], "volume_change_per_unit_strain": 0.71, "band_gap_eV": [3.04, 3.146, 3.068], "rise_of_the_valence_top_beyond_its_mean_slope_meV": [55, 0, 50], "charge_0": {"direction": ["[1 1 0]", null, "[1 0 0]"], "change_in_formation_energy_meV": [-57, 0, 20], "mean_distance_from_Be_to_its_3_nearest_C_Å": [1.829, 1.828, 1.836], "mean_distance_from_P_to_its_4_nearest_C_Å": [1.806, 1.811, 1.815]}, "charge_-1": {"direction": ["[1 0 0]", null, "[1 1 0]"], "change_in_formation_energy_meV": [-111, 0, -4], "mean_distance_from_Be_to_its_4_nearest_C_Å": [1.895, 1.901, 1.907], "mean_distance_from_P_to_its_4_nearest_C_Å": [1.806, 1.81, 1.814]}, "(0/-1)_above_the_valence_band_eV": [0.724, 0.778, 0.755]}}, "run_times": ["HSE06 relaxation and search for lower states of the perfect supercell, in the DFT code (400 atoms): 36 s on one H200.", "HSE06 relaxation and search for lower states, in the DFT code, 2 runs (400 atoms): 35 to 55 s each on one H100.", "HSE06 relaxations and searches for lower states under strain of the perfect supercell, in the DFT code, 3 runs (400 atoms): 63 to 113 s each on one H200.", "HSE06 relaxations and searches for lower states under strain of the perfect supercell, in the DFT code (400 atoms): 61 s on one H100.", "HSE06 relaxations and searches for lower states under strain, in the DFT code, 2 runs (400 atoms): 202 to 210 s each on one H100.", "DD-r²SCAN relaxation and search for lower states of the perfect supercell, in the DFT code (400 atoms): 45 s on one H100.", "DD-r²SCAN relaxation and search for lower states, in the DFT code, 2 runs (400 atoms): 45 to 46 s each on one H100.", "r²SCAN relaxation and search for lower states of the perfect supercell, in the DFT code (400 atoms): 122 s on 16 vCPUs (AMD EPYC).", "r²SCAN relaxation and search for lower states, in the DFT code, 2 runs (400 atoms): 176 to 282 s each on 16 vCPUs (AMD EPYC 9755, Intel Xeon 6975P-C)."]}